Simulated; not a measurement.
{"property": "wetting of a surface by a metal: the energies of its first pseudomorphic layers", "metal": "W", "substrate": "Ir(111)", "series": ["Whole layers on Ir(111), by the metal", "Whole layers of W, by the substrate"], "slab": "The slab was cut from the bulk crystal, and its lowest 2 atoms are held. Its cell has 8 atoms.", "method": "Plane-wave PAW DFT, with a dipole correction, a 18×18 k-mesh and 0.15 eV of Gaussian smearing, from which the energies are extrapolated to none. r²SCAN+rVV10 (cutoff 570 eV) chose the structures. PBEsol (420 eV), rev-vdW-DF2 (420 eV) and RPBE (420 eV) relaxed those again wherever they give a value, with no wider search. Each of these has its own lattice constant. In the DFT code each final energy had a search for lower electronic states with collinear spins, which doesn't try every magnetic order. There is no spin–orbit, zero-point or thermal term, and no vibrations were calculated. The free atom is in each method's lowest state, which needn't be the real atom's.", "search": "Each layer has one atom in the face's smallest cell. It was relaxed from each deep hollow of the best stack so far. Each method then relaxed the best again from a shifted start with no symmetry, while the other places may be saddles. The buried layer began as the first, with its atom and the substrate's top one swapped. The face's smallest cell allows nothing with a longer period, such as a slightly denser or looser layer, a dislocation, a ripple, or an alloy or antiferromagnetic order within a layer, any of which could lie lower. The clean face is unreconstructed too, which favours wetting where the real one reconstructs.", "definitions": "A layer's energy is the best stack's with it less the best without it, for each atom, over the unstrained bulk metal. If the first is negative, a whole layer is lower than large islands on this bare surface, so the metal wets it in equilibrium. If it's positive, this pseudomorphic layer alone doesn't wet.", "known_errors": "This method missed our own mark against measurements. In r²SCAN+rVV10 the first layer's sign gave the observed growth in 29 of 35 pairs, and wrongly said 'wets' in 1 and 'does not wet' in 5, while guessing that metals alone are wetted gets 29. Most of the latter misses are cobalt's. Real growth needn't be in equilibrium, and no nitride or carbide was among those pairs. On twelve of their own faces, metals' layers, which should be zero, were within 0.04 eV of it (about 1% of their cohesive energies). The smallest cell can hold a layer that isn't stable. Growing a stack layer by layer can miss a lower one. ", "layers'_energies_over_the_bulk_metal_eV": {"layer 1": {"r²SCAN+rVV10": 0.19, "PBEsol": 0.16, "rev-vdW-DF2": 0.15, "RPBE": 0.21}, "layer 2": {"r²SCAN+rVV10": 0.42, "PBEsol": 0.36, "rev-vdW-DF2": 0.34, "RPBE": 0.35}, "layer 3": {"r²SCAN+rVV10": 0.51, "PBEsol": 0.47, "rev-vdW-DF2": 0.44, "RPBE": 0.44}}, "agreement_on_the_sign": {"layer 1": "all 4 methods agree", "layer 2": "all 4 methods agree", "layer 3": "all 4 methods agree"}, "first_layer's_change_of_the_surface_energy_J_per_m2": {"r²SCAN+rVV10": 0.49, "PBEsol": 0.4, "rev-vdW-DF2": 0.37, "RPBE": 0.52}, "first_layer's_binding_against_free_atoms_eV": {"r²SCAN+rVV10": 8.16, "PBEsol": 8.99, "rev-vdW-DF2": 8.58, "RPBE": 7.44}, "first_layer_buried_under_the_substrate's_top_layer_over_lying_on_it_eV": {"r²SCAN+rVV10": -0.99, "PBEsol": -0.95, "rev-vdW-DF2": -0.96, "RPBE": -0.99}, "free_atom's_unpaired_electrons": {"r²SCAN+rVV10": 6.0, "PBEsol": 6.0, "rev-vdW-DF2": 6.0, "RPBE": 6.0}, "bulk_metal_cohesive_energy_eV": {"r²SCAN+rVV10": 8.35, "PBEsol": 9.14, "rev-vdW-DF2": 8.73, "RPBE": 7.65}, "in_r²SCAN+rVV10": {"surface_cell_ang": [[2.711, 0.0], [1.356, 2.348]], "bulk_metal": "bcc, with a = 3.162 Å", "principal_strains_of_the_layers_percent": {"against its own bcc (110)": [5.0, -14.3], "against fcc (111) at the same volume per atom": [-3.7, -3.7]}, "clean_slab": {"work_function_eV": 5.63}, "with 1 layer": {"neighbours_beneath_from_the_first_layer_up": ["3 Ir at 2.66 Å, and straight above Ir at a depth of 4.44 Å"], "top_layer's_other_places_over_this_one_eV": {"3 Ir at 2.67 Å, and straight above Ir at a depth of 6.68 Å": 0.07}, "bader_charges_from_the_first_layer_up_e": [0.37], "Hirshfeld_moments_from_the_first_layer_up_muB": [0.0], "top_layer's_d_band_centre_within_-10_to_8_eV_of_the_Fermi_level_eV": 0.03, "work_function_eV": 5.67, "atoms_ang": ["Ir 1.356 0.783 2.000", "Ir 2.711 1.565 4.214", "Ir -0.002 -0.001 6.407", "Ir 1.352 0.781 8.630", "Ir 2.706 1.563 10.844", "Ir -0.006 -0.003 13.054", "Ir 1.349 0.779 15.258", "Ir 2.704 1.561 17.550", "W 5.415 3.126 19.702"]}, "with 2 layers": {"neighbours_beneath_from_the_first_layer_up": ["1 Ir at 2.68 Å and 2 Ir at 2.69 Å, and straight above Ir at a depth of 4.45 Å", "1 W at 2.77 Å, 1 W at 2.96 Å and 1 W at 2.97 Å"], "top_layer's_other_places_over_this_one_eV": {"1 W at 2.74 Å, 1 W at 2.86 Å and 1 W at 3.13 Å": 0.05}, "bader_charges_from_the_first_layer_up_e": [0.44, -0.06], "Hirshfeld_moments_from_the_first_layer_up_muB": [0.0, 0.0], "top_layer's_d_band_centre_within_-10_to_8_eV_of_the_Fermi_level_eV": 0.21, "work_function_eV": 5.53, "atoms_ang": ["Ir 1.356 0.783 2.000", "Ir 2.711 1.565 4.214", "Ir 0.001 0.000 6.408", "Ir 1.358 0.783 8.630", "Ir 2.714 1.566 10.845", "Ir 0.002 0.002 13.056", "Ir 1.360 0.783 15.268", "Ir 2.711 1.568 17.533", "W 5.415 3.138 19.720", "W 6.978 3.785 22.152"]}, "with 3 layers": {"neighbours_beneath_from_the_first_layer_up": ["1 Ir at 2.68 Å, 1 Ir at 2.69 Å and 1 Ir at 2.70 Å, and straight above Ir at a depth of 4.46 Å", "1 W at 2.82 Å, 1 W at 2.87 Å and 1 W at 3.12 Å", "1 W at 2.65 Å and 1 W at 2.85 Å"], "bader_charges_from_the_first_layer_up_e": [0.4, 0.05, -0.06], "Hirshfeld_moments_from_the_first_layer_up_muB": [0.0, 0.0, 0.0], "top_layer's_d_band_centre_within_-10_to_8_eV_of_the_Fermi_level_eV": 0.2, "work_function_eV": 5.6, "atoms_ang": ["Ir 1.356 0.783 2.000", "Ir 2.711 1.565 4.214", "Ir 0.000 -0.001 6.408", "Ir 1.357 0.781 8.629", "Ir 2.713 1.564 10.844", "Ir 0.003 -0.001 13.054", "Ir 1.360 0.778 15.264", "Ir 2.714 1.572 17.534", "W 5.418 3.149 19.721", "W 6.822 3.584 22.187", "W 9.960 4.668 24.570"]}, "with the buried layer": {"top_atoms_ang": ["Ir -0.001 -0.001 13.038", "Ir 1.354 0.782 15.332", "W 2.709 1.564 17.558", "Ir 5.420 3.129 19.682"]}}, "run_times": ["r²SCAN+rVV10 relaxation of a bulk metal in the DFT code, 2 runs (1 atoms): 11 to 12 s each on 8 vCPUs (AMD EPYC).", "r²SCAN+rVV10 relaxation of a clean slab (8 atoms): 131 s on 16 vCPUs (AMD EPYC).", "r²SCAN+rVV10 relaxation of whole layers, with the search for lower states, in the DFT code, 8 runs (9 to 11 atoms): 195 to 621 s each on 8 vCPUs (AMD EPYC).", "r²SCAN+rVV10 relaxation of whole layers from a shifted start, with no symmetry, in the DFT code, 4 runs (9 to 11 atoms): 69 to 165 s each on 8 vCPUs (AMD EPYC).", "PBEsol relaxation of a bulk metal in the DFT code, 2 runs (1 atoms): 8 s each on 8 vCPUs (AMD EPYC).", "PBEsol relaxation of a clean slab (8 atoms): 6 s on 16 vCPUs (AMD EPYC).", "PBEsol relaxation of whole layers, with the search for lower states, in the DFT code, 4 runs (9 to 11 atoms): 81 to 165 s each on 8 vCPUs (AMD EPYC).", "PBEsol relaxation of whole layers from a shifted start, with no symmetry, in the DFT code, 4 runs (9 to 11 atoms): 35 to 84 s each on 8 vCPUs (AMD EPYC).", "rev-vdW-DF2 relaxation of a bulk metal in the DFT code, 2 runs (1 atoms): 7 to 12 s each on 8 vCPUs (AMD EPYC).", "rev-vdW-DF2 relaxation of a clean slab (8 atoms): 7 s on 16 vCPUs (AMD EPYC).", "rev-vdW-DF2 relaxation of whole layers, with the search for lower states, in the DFT code, 4 runs (9 to 11 atoms): 83 to 135 s each on 8 vCPUs (AMD EPYC).", "rev-vdW-DF2 relaxation of whole layers from a shifted start, with no symmetry, in the DFT code, 4 runs (9 to 11 atoms): 36 to 107 s each on 8 vCPUs (AMD EPYC).", "RPBE relaxation of a bulk metal in the DFT code, 2 runs (1 atoms): 7 to 9 s each on 8 vCPUs (AMD EPYC).", "RPBE relaxation of a clean slab (8 atoms): 6 s on 16 vCPUs (AMD EPYC).", "RPBE relaxation of whole layers, with the search for lower states, in the DFT code, 4 runs (9 to 11 atoms): 89 to 178 s each on 8 vCPUs (AMD EPYC).", "RPBE relaxation of whole layers from a shifted start, with no symmetry, in the DFT code, 4 runs (9 to 11 atoms): 34 to 161 s each on 8 vCPUs (AMD EPYC).", "r²SCAN+rVV10 single point of a clean slab, with the search for lower states, in the DFT code (8 atoms): 125 s on 16 vCPUs (AMD EPYC).", "r²SCAN+rVV10 states of a free atom in the DFT code (1 atoms): 43 s on 8 vCPUs (AMD EPYC).", "PBEsol single point of a clean slab, with the search for lower states, in the DFT code (8 atoms): 41 s on 16 vCPUs (AMD EPYC).", "PBEsol states of a free atom in the DFT code (1 atoms): 13 s on 8 vCPUs (AMD EPYC).", "rev-vdW-DF2 single point of a clean slab, with the search for lower states, in the DFT code (8 atoms): 41 s on 16 vCPUs (AMD EPYC).", "rev-vdW-DF2 states of a free atom in the DFT code (1 atoms): 30 s on 8 vCPUs (AMD EPYC).", "RPBE single point of a clean slab, with the search for lower states, in the DFT code (8 atoms): 38 s on 16 vCPUs (AMD EPYC).", "RPBE states of a free atom in the DFT code (1 atoms): 13 s on 8 vCPUs (AMD EPYC)."]}